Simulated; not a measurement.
{"material": "Fm-3m TiC(100) on I-42d MgSiAs₂(101)", "family": "metals on semiconductors and insulators", "design": {"substrate": "MgSiAs2", "film": "TiC", "fit": 1}, "method": "One abrupt interface between two stoichiometric slabs in vacuum, at 0 K, with the film strained to the substrate. Indices are on the axes of each space group's standard setting. Each crystal was relaxed beforehand in r²SCAN+rVV10 in VASP. The learned potential PET-MAD ranked its faces and endings, and with D3 chose the arrangement, and but for magnetic metals and some other magnets set the film's thinning and inner displacements and each slab's far face, which DFT holds as they are. r²SCAN+rVV10 in our DFT code (PAW, 480 eV, dipole correction) relaxed up to 6 Å on each side of the interface, and the same atoms of each slab alone, for up to three pairs of endings. The values are those of the pair with the highest work of separation less the cost of its two cuts, which is the potential's less what the bare slabs gain in DFT. Band edges are those of the unstrained bulk crystals in HSE06, plus any spin–orbit shift from r²SCAN in VASP, lined up by the atoms' potentials in each slab's middle, and followed to the interface along any field there.", "check_against_measurements": {"summary": "The barriers were compared with published measurements on 249 pairs, whatever face was measured and with a pair's two barriers related by its measured gap, and were 0.45 eV off for electrons and 0.53 for holes (root mean square), with the largest misses on wide gaps. Their differences between two substrates under one metal beat predicting none, though for electrons only narrowly without the gaps of over 5 eV, but those between two metals on one substrate didn't: they were 0.44 eV off against 0.38, though 70% of those measured at 0.2 eV or more had the right sign. The works were compared with those of 62 pairs, mostly from liquid drops on ceramics or glass and then raised by 28% (the median by which the solid metals' calculated surface energies exceed their liquids' measured surface tensions), and were 0.76 J/m² too high on average, most of all on nitrides, SiC and diamond, and their differences were worse than predicting none (1.04 against 0.54 J/m²). The dipole is unchecked. Where two metals' barriers were calculated to differ by 0.65 eV or more, the measured difference was typically a third of that, so a ranking of metals is the calculation's, and may not hold in real contacts. The 25 electron barriers that were calculated at 0.6 eV or less, with 1.5 eV or more for holes, were 0.5 eV too low on average. About a fifth of the library was added after this comparison: most of its magnets, ordered alloys and semimetals, every crystal of over 24 atoms, and those with Pr, Nd or a noble gas. Eleven electron barriers with those metals, seven of them Cr's, were then 0.77 eV off, or 0.43 without Cr on BN, which was 2.2 eV too low. Three more were stopped unfinished.", "properties": {"electron barrier": {"bar": "missed, with an error in a change of substrate of 0.63 eV, against a bar of 0.40 and 1.31 for predicting no change", "least_change_taken_as_resolved": "0.65 eV"}, "hole barrier": {"bar": "missed, with an error in a change of substrate of 0.80 eV, against a bar of 0.40 and 1.71 for predicting no change", "least_change_taken_as_resolved": "0.8 eV"}}, "failed": {"a barrier's change between two metals on one substrate": "an error of 0.44 eV, against a bar of 0.40 and 0.38 for predicting no change", "work of separation": "an error in a change of 1.04 J/m², against a bar of 0.45 and 0.54 for predicting no change"}}, "warnings": ["Nothing tests how far the two crystals would react in time, or whether this interface could be grown. Other faces, endings or oxygen contents can give very different values."], "caution": "Some of these results are doubtful; see the notes after them.", "substrate": {"formula": "MgSiAs2", "space_group": "I-42d", "lattice_lengths_A": [5.901, 5.901, 10.67], "face": "(101)", "cells_in_the_ending": 2, "outer_planes_before_relaxing": "Mg, As at 0.6 Å, Mg at 1.3 Å, As₂ at 2.1 Å", "on_the_relaxed_bare_face": "each element's outermost atom lies at a depth of 0.0 Å for As, 0.6 Å for Mg and 2.1 Å for Si", "hse06_gap_eV": 1.76, "r2scan_rvv10_gap_without_spin_orbit_coupling_eV": 1.47, "spin_orbit_coupling_included": true, "bare_ionisation_energy_eV": 5.25, "bare_electron_affinity_eV": 3.5}, "film": {"formula": "TiC", "space_group": "Fm-3m", "lattice_lengths_A": [4.326, 4.326, 4.326], "face": "(100)", "cells_in_the_ending": 1, "outer_planes_before_relaxing": "TiC, TiC at 2.2 Å", "on_the_relaxed_bare_face": "each element's outermost atom lies at a depth of 0.0 Å for C and 0.1 Å for Ti", "note": "The lattice lengths are the unstrained crystal's, and the bare levels the strained film's.", "bare_work_function_eV": 4.56}, "fit": "8 cells of TiC(100) on 2 of MgSiAs₂(101), with [011] along [010], in 71.9 Å² and 176 atoms; the film is strained by −0.4% and −3.5% in the plane and +1.1% along its normal", "values": {"electron_barrier_eV": 0.59, "hole_barrier_eV": 1.17, "work_of_separation_J_per_m2": 0.88, "shortest_distance_across_A": 2.06, "interface_dipole_eV": 0.48}, "standard_errors": {}, "definitions": {"electron_barrier_eV": "The substrate's conduction edge less the Fermi level.", "hole_barrier_eV": "The Fermi level less the substrate's valence edge.", "work_of_separation_J_per_m2": "The energy to part the interface into two relaxed slabs, with the film still strained.", "shortest_distance_across_A": "The shortest distance between an atom of the substrate and one of the film.", "interface_dipole_eV": "How far joining raises the film's levels against the substrate's, from where a common vacuum level puts them."}, "search": ["the learned potential PET-MAD, with D3's dispersion, relaxed 32 placings of 2 pairs of endings, and has a work of separation of 1.02 J/m² for this one", "MgSiAs₂(101) is made neutral by a partly filled outer plane, and ends, before relaxing and in 2 cells of its face, in Mg, As at 0.6 Å, Mg at 1.3 Å, As₂ at 2.1 Å", "TiC ends, before relaxing and in one cell of its face, in TiC, TiC at 2.2 Å"], "other_endings": ["in the same DFT with MgSiAs₂ ending in As, Mg₂ at 0.6 Å, As₂ at 1.5 Å, Si₂ at 1.9 Å, which ranks 0.03 J/m² behind: electron barrier 1.20 eV, hole barrier 0.56 eV, dipole −0.16 eV and work of separation 0.95 J/m², with a bare ionisation energy of 5.27 eV for MgSiAs₂ and C–As nearest across (its joined cell's furthest atom, of As, moved 1.56 Å; less sure, for a rearranged joined cell and a rearranged bare slab)"], "bonding": "shortest distance across 2.06 Å (C–As, the film's atom first); contacts within 1.17 times their covalent radii and 0.7 Å of both atoms' shortest: C–As 1.4 per nm² at 2.06 Å, C–Mg 2.8 per nm² at 2.21–2.24 Å, Ti–As 4.2 per nm² at 2.63–3.17 Å, Ti–Mg 2.8 per nm² at 2.70–2.88 Å", "structure": {"cell_A": [[5.901, 0.0, 0.0], [0.0, 12.193, 0.0], [0.0, 0.0, 51.84]], "symbols": "Mg As Mg As As Si Si As As Si Si As As Mg Mg As As Mg Mg As As Si Si As As Si Si As As Mg Mg As As Mg Mg As As Si Si As As Si Si As As Mg Mg As As Mg Mg As As Si Si As As Si Si As As Mg Mg As As Mg Mg As As Si Si As As Si Si As As Mg As Mg Ti C Ti C Ti C Ti C Ti C Ti C Ti C Ti C Ti C Ti C Ti C Ti C Ti C Ti C Ti C Ti C Ti C Ti C Ti C Ti C Ti C Ti C Ti C Ti C Ti C Ti C Ti C Ti C Ti C Ti C Ti C Ti C Ti C Ti C Ti C Ti C Ti C Ti C Ti C Ti C Ti C Ti C Ti C Ti C Ti C Ti C Ti C Ti C", "substrate_atoms": 80, "positions_from_the_learned_potential_A": [[0.7, 9.88, 7.41], [1.97, 11.89, 6.57], [0.47, 1.37, 7.84], [4.25, 9.48, 8.34], [1.63, 3.75, 8.15], [2.98, 11.47, 8.61], [0.31, 5.35, 9.18], [1.26, 7.45, 9.1], [4.25, 1.16, 9.37], [5.79, 9.17, 10.08], [3.0, 3.05, 9.96], [1.5, 10.92, 10.44], [4.38, 4.93, 10.48], [0.04, 0.71, 11.33], [2.86, 6.97, 11.18], [4.6, 8.71, 12.01], [1.71, 2.65, 11.92], [2.95, 10.63, 12.59], [0.0, 4.53, 12.59], [4.43, 0.42, 13.42], [1.48, 6.52, 13.42], [2.95, 2.2, 13.88], [0.0, 8.29, 13.88], [1.26, 10.17, 14.53], [4.21, 4.08, 14.53], [0.0, 12.06, 15.17], [2.95, 5.96, 15.17], [1.48, 1.64, 15.63], [4.43, 7.74, 15.63], [0.0, 3.63, 16.46], [2.95, 9.72, 16.46], [4.64, 11.6, 17.11], [1.69, 5.51, 17.11], [2.95, 1.29, 17.75], [0.0, 7.39, 17.75], [4.43, 3.28, 18.59], [1.48, 9.37, 18.59], [2.95, 5.05, 19.05], [0.0, 11.15, 19.05], [1.26, 0.84, 19.69], [4.21, 6.93, 19.69], [0.0, 2.72, 20.34], [2.95, 8.82, 20.34], [1.48, 4.5, 20.8], [4.43, 10.59, 20.8], [0.0, 6.48, 21.63], [2.95, 0.38, 21.63], [4.64, 2.27, 22.27], [1.69, 8.36, 22.27], [2.95, 4.15, 22.92], [0.0, 10.24, 22.92], [4.43, 6.13, 23.75], [1.48, 0.03, 23.75], [2.95, 7.91, 24.21], [0.0, 1.81, 24.21], [1.26, 3.69, 24.85], [4.21, 9.79, 24.85], [0.0, 5.57, 25.5], [2.95, 11.67, 25.5], [1.48, 7.35, 25.96], [4.43, 1.26, 25.96], [0.0, 9.34, 26.79], [2.95, 3.24, 26.79], [4.64, 5.12, 27.47], [1.68, 11.24, 27.38], [2.92, 6.97, 28.1], [5.87, 0.83, 28.13], [4.38, 8.97, 28.85], [1.35, 2.92, 28.9], [2.92, 10.77, 29.28], [5.85, 4.75, 29.48], [1.29, 6.59, 30.13], [4.24, 0.4, 30.17], [0.08, 8.59, 30.55], [3.14, 2.44, 30.23], [1.19, 10.59, 30.87], [4.47, 4.0, 31.26], [2.94, 5.98, 32.06], [4.56, 8.48, 32.42], [3.32, 11.13, 32.2], [5.64, 11.54, 45.16], [4.17, 0.87, 45.27], [4.17, 0.87, 43.05], [5.64, 11.54, 43.07], [5.64, 11.54, 40.89], [4.17, 0.87, 40.9], [4.17, 0.88, 38.72], [5.64, 11.54, 38.71], [5.65, 11.55, 36.56], [4.17, 0.87, 36.53], [4.19, 0.9, 34.47], [5.64, 11.55, 34.35], [5.64, 8.49, 45.16], [4.17, 10.02, 45.27], [4.17, 10.02, 43.05], [5.64, 8.49, 43.07], [5.64, 8.49, 40.89], [4.17, 10.02, 40.9], [4.16, 10.02, 38.73], [5.64, 8.49, 38.71], [5.63, 8.49, 36.61], [4.17, 10.01, 36.57], [4.17, 10.03, 34.53], [5.63, 8.49, 34.15], [5.64, 5.44, 45.16], [4.17, 6.97, 45.27], [4.17, 6.97, 43.05], [5.64, 5.44, 43.07], [5.64, 5.45, 40.89], [4.17, 6.97, 40.9], [4.16, 6.97, 38.73], [5.64, 5.44, 38.71], [5.64, 5.43, 36.56], [4.16, 6.97, 36.55], [4.16, 6.94, 34.49], [5.64, 5.45, 34.37], [5.64, 2.4, 45.16], [4.17, 3.92, 45.27], [4.17, 3.92, 43.05], [5.64, 2.4, 43.07], [5.64, 2.4, 40.89], [4.17, 3.92, 40.9], [4.17, 3.92, 38.72], [5.64, 2.4, 38.7], [5.64, 2.41, 36.55], [4.16, 3.93, 36.5], [4.19, 3.9, 34.36], [5.66, 2.39, 34.34], [2.69, 11.54, 45.16], [1.22, 0.87, 45.27], [1.22, 0.87, 43.05], [2.69, 11.54, 43.07], [2.69, 11.54, 40.89], [1.22, 0.87, 40.9], [1.22, 0.88, 38.72], [2.69, 11.54, 38.71], [2.69, 11.55, 36.58], [1.23, 0.87, 36.52], [1.22, 0.89, 34.44], [2.72, 11.54, 34.25], [2.69, 8.49, 45.16], [1.22, 10.02, 45.27], [1.22, 10.02, 43.05], [2.69, 8.49, 43.07], [2.69, 8.49, 40.89], [1.22, 10.02, 40.9], [1.22, 10.02, 38.72], [2.69, 8.49, 38.72], [2.68, 8.49, 36.56], [1.21, 10.02, 36.51], [1.22, 10.03, 34.4], [2.66, 8.49, 34.43], [2.69, 5.44, 45.16], [1.22, 6.97, 45.27], [1.22, 6.97, 43.05], [2.69, 5.44, 43.07], [2.69, 5.45, 40.89], [1.22, 6.97, 40.9], [1.21, 6.97, 38.73], [2.69, 5.44, 38.71], [2.69, 5.44, 36.58], [1.2, 6.97, 36.53], [1.21, 6.97, 34.47], [2.68, 5.47, 34.19], [2.69, 2.4, 45.16], [1.22, 3.92, 45.27], [1.22, 3.92, 43.05], [2.69, 2.4, 43.07], [2.69, 2.4, 40.89], [1.22, 3.92, 40.9], [1.22, 3.92, 38.72], [2.69, 2.4, 38.71], [2.7, 2.41, 36.54], [1.22, 3.93, 36.52], [1.21, 3.91, 34.43], [2.7, 2.4, 34.33]], "relaxed_positions_A": [[0.7, 9.88, 7.41], [1.97, 11.89, 6.57], [0.47, 1.37, 7.84], [4.25, 9.48, 8.34], [1.63, 3.75, 8.15], [2.98, 11.47, 8.61], [0.31, 5.35, 9.18], [1.26, 7.45, 9.1], [4.25, 1.16, 9.37], [5.79, 9.17, 10.08], [3.0, 3.05, 9.96], [1.5, 10.92, 10.44], [4.38, 4.93, 10.48], [0.04, 0.71, 11.33], [2.86, 6.97, 11.18], [4.6, 8.71, 12.01], [1.71, 2.65, 11.92], [2.95, 10.63, 12.59], [0.0, 4.53, 12.59], [4.43, 0.42, 13.42], [1.48, 6.52, 13.42], [2.95, 2.2, 13.88], [0.0, 8.29, 13.88], [1.26, 10.17, 14.53], [4.21, 4.08, 14.53], [0.0, 12.06, 15.17], [2.95, 5.96, 15.17], [1.48, 1.64, 15.63], [4.43, 7.74, 15.63], [0.0, 3.63, 16.46], [2.95, 9.72, 16.46], [4.64, 11.6, 17.11], [1.69, 5.51, 17.11], [2.95, 1.29, 17.75], [0.0, 7.39, 17.75], [4.43, 3.28, 18.59], [1.48, 9.37, 18.59], [2.95, 5.05, 19.05], [0.0, 11.15, 19.05], [1.26, 0.84, 19.69], [4.21, 6.93, 19.69], [0.0, 2.72, 20.34], [2.95, 8.82, 20.34], [1.48, 4.5, 20.8], [4.43, 10.59, 20.8], [0.0, 6.48, 21.63], [2.95, 0.38, 21.63], [4.64, 2.27, 22.27], [1.69, 8.36, 22.27], [2.95, 4.15, 22.92], [0.0, 10.24, 22.92], [4.43, 6.13, 23.75], [1.48, 0.03, 23.75], [2.95, 7.91, 24.21], [0.0, 1.81, 24.21], [1.26, 3.69, 24.85], [4.21, 9.79, 24.85], [0.0, 5.57, 25.5], [2.95, 11.67, 25.5], [1.48, 7.35, 25.96], [4.43, 1.26, 25.96], [0.0, 9.34, 26.79], [2.95, 3.24, 26.79], [4.64, 5.13, 27.47], [1.68, 11.25, 27.37], [2.92, 6.98, 28.11], [5.86, 0.82, 28.16], [4.39, 8.97, 28.86], [1.35, 2.91, 28.9], [2.93, 10.8, 29.27], [5.87, 4.77, 29.45], [1.31, 6.58, 30.15], [4.23, 0.4, 30.2], [0.11, 8.58, 30.56], [3.12, 2.45, 30.25], [1.21, 10.6, 30.85], [4.54, 3.97, 31.24], [3.01, 5.94, 32.05], [4.57, 8.48, 32.42], [3.32, 11.08, 32.21], [5.62, 11.54, 45.19], [4.15, 0.87, 45.3], [4.15, 0.87, 43.08], [5.62, 11.54, 43.1], [5.63, 11.54, 40.92], [4.15, 0.87, 40.93], [4.15, 0.88, 38.75], [5.63, 11.54, 38.74], [5.64, 11.54, 36.6], [4.15, 0.87, 36.55], [4.17, 0.89, 34.47], [5.62, 11.56, 34.35], [5.62, 8.49, 45.19], [4.15, 10.02, 45.3], [4.15, 10.02, 43.08], [5.62, 8.49, 43.1], [5.63, 8.49, 40.92], [4.15, 10.02, 40.93], [4.15, 10.02, 38.76], [5.62, 8.49, 38.73], [5.62, 8.49, 36.63], [4.16, 10.02, 36.58], [4.16, 10.03, 34.55], [5.61, 8.49, 34.2], [5.62, 5.44, 45.19], [4.15, 6.97, 45.3], [4.15, 6.97, 43.08], [5.62, 5.44, 43.1], [5.63, 5.45, 40.92], [4.15, 6.97, 40.93], [4.15, 6.96, 38.76], [5.63, 5.44, 38.74], [5.62, 5.44, 36.58], [4.15, 6.96, 36.57], [4.14, 6.94, 34.51], [5.63, 5.44, 34.37], [5.62, 2.4, 45.19], [4.15, 3.92, 45.3], [4.15, 3.92, 43.08], [5.62, 2.4, 43.1], [5.63, 2.4, 40.92], [4.15, 3.92, 40.93], [4.15, 3.92, 38.75], [5.63, 2.4, 38.73], [5.63, 2.4, 36.58], [4.15, 3.92, 36.53], [4.17, 3.9, 34.4], [5.64, 2.39, 34.36], [2.67, 11.54, 45.19], [1.2, 0.87, 45.3], [1.2, 0.87, 43.08], [2.67, 11.54, 43.1], [2.68, 11.54, 40.92], [1.2, 0.87, 40.93], [1.2, 0.88, 38.75], [2.68, 11.54, 38.73], [2.67, 11.55, 36.61], [1.21, 0.87, 36.54], [1.2, 0.89, 34.44], [2.7, 11.54, 34.28], [2.67, 8.49, 45.19], [1.2, 10.02, 45.3], [1.2, 10.02, 43.08], [2.67, 8.49, 43.1], [2.68, 8.49, 40.92], [1.2, 10.02, 40.93], [1.2, 10.02, 38.75], [2.67, 8.49, 38.75], [2.67, 8.49, 36.59], [1.19, 10.02, 36.53], [1.21, 10.03, 34.43], [2.63, 8.49, 34.44], [2.67, 5.44, 45.19], [1.2, 6.97, 45.3], [1.2, 6.97, 43.08], [2.67, 5.44, 43.1], [2.68, 5.45, 40.92], [1.2, 6.97, 40.93], [1.2, 6.96, 38.76], [2.67, 5.44, 38.73], [2.68, 5.43, 36.61], [1.19, 6.97, 36.54], [1.19, 6.96, 34.47], [2.67, 5.46, 34.21], [2.67, 2.4, 45.19], [1.2, 3.92, 45.3], [1.2, 3.92, 43.08], [2.67, 2.4, 43.1], [2.68, 2.4, 40.92], [1.2, 3.92, 40.93], [1.2, 3.92, 38.75], [2.68, 2.4, 38.73], [2.68, 2.4, 36.58], [1.21, 3.92, 36.53], [1.2, 3.91, 34.44], [2.68, 2.39, 34.32]], "largest_force_eV_per_A": 0.015}, "notes_on_the_results": {"known_limit": "Against measurements of liquid metals on crystals with a gap, this method's works of separation did worse than predicting no change. They are those of ideal, clean faces, and can be many times the measured ones, above all on diamond, SiC and nitrides. Our DFT code often warns that a k-mesh, which is shifted off Γ, lacks the crystal's symmetry. For 107 bulk crystals with that warning, the HSE06 gaps were within 0.1 eV of VASP's. Its effect on the slabs is untested. ", "warnings": ["MgSiAs₂'s bare levels, and so the dipole, are those of its partly filled plane, and may be far from a real surface's. So may the line-up, where the crystals hardly bond.", "The joined cell has rearranged, moving an atom of Mg in MgSiAs₂ by 1.7 Å, and another search could end elsewhere."]}, "run_times": ["structure search with the learned potential PET-MAD and D3 (176 atoms): 476 s on 16 vCPUs (AMD EPYC).", "r²SCAN+rVV10 potentials and edges of a bulk crystal in our DFT code (8 atoms): 14 s on 16 vCPUs (Intel Xeon).", "HSE06 band edges of a bulk crystal in our DFT code (8 atoms): 16 s on 16 vCPUs (AMD EPYC).", "r²SCAN+rVV10 relaxation of a slab in our DFT code, 5 runs (80 to 176 atoms): 69 to 1,632 s each on 16 vCPUs (AMD EPYC, Intel Xeon).", "r²SCAN+rVV10 single point of a slab in our DFT code, 2 runs (176 atoms): 371 to 633 s each on 60 vCPUs (AMD EPYC, Intel Xeon).", "r²SCAN+rVV10 single point of a slab in our DFT code, 3 runs (80 to 96 atoms): 95 to 250 s each on 16 vCPUs (AMD EPYC, Intel Xeon)."]}